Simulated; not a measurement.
{"subject": "Segregation of O to the Σ19 (116)[1-10] symmetric tilt boundary of W (bcc)", "series": ["Guests at the Σ19 (116)[1-10] symmetric tilt boundary of W (bcc), in which the guest changes", "O at the grain boundaries of W (bcc), in which the boundary changes", "O at the Σ19 (116)[1-10] symmetric tilt boundary of bcc metals, in which the host changes"], "method": "Plane-wave PAW r²SCAN, at a cutoff of 540 eV, with no spin–orbit coupling, zero-point energy or entropy. The periodic cell has 100 sites and one guest for every 0.62 nm² of the boundary, 8.2 Å from its images. Its size is fixed, and its second boundary, whose atoms are held, is 13.2 Å away. The learned potential PET-MAD proposed forms at the boundary from 78 starts. r²SCAN relaxed 8 of those forms, mostly the likeliest to be lowest. The perfect crystal, in a cell of 128 sites, was searched likewise. The starts had the guest both on sites and in holes, and an atom that it replaces goes to the perfect crystal. A guest beside a vacancy wasn't tried, and a large one may lie lower there. Relaxations ran to 0.015 eV/Å, looser than the program's default, on 6 k-points with a Gaussian smearing of 0.25 eV. Each energy is a single point on 33 k-points, at a smearing of 0.15 eV, with a search for lower electronic states, extrapolated to no smearing. In those the program solves a few k-points and interpolates to the rest, which isn't its default, and the search's trials take a coarser mesh. The other cells' meshes are about as dense. The other methods are such single points on r²SCAN's lowest structures, scaled to their own volume of W: PBEsol (510 eV, lengths × 0.9952) and RPBE (510 eV, lengths × 1.0091). Neighbours are an element's atoms up to 1.25 times as far as its nearest. A segregation energy is a form's energy less that of the guest's lowest form in the perfect crystal, so a negative one means that the boundary binds it. Whether the guest would dissolve or precipitate isn't tested.", "known_errors": "In our tests on 14 cases in metals, twice the area moved the lowest segregation energy by 0.04 eV on average (6% of the mean size, and at most 0.20 eV), and the change in the work of separation by 0.05 eV on average (5% of the mean size, and at most 0.39 eV). Harder searches on other potentials found a form over 0.05 eV lower, in the bulk or at the boundary, in none of 40 random cases, and on the faces in 1 of 40.", "lab_check": "This sort missed its lab check, of segregation energies in metals. Differences between guests' enthalpies in one metal were off by 0.43 eV, or 139% of their measured size. The median of three of our higher-energy boundaries stood for a polycrystal. Ours is the lowest site's energy at 0 K, while a measurement is made hot, and averages over many sites.", "clean_boundary": {"method": "r²SCAN", "crystal": "bcc", "sigma": 19, "disorientation_deg": 26.53, "energy_J_m2": 2.741, "excess_volume_A": 0.34, "work_of_separation_J_m2": 5.56, "roomiest_hole_radius_A": 2.26, "roomiest_hole_radius_in_the_bulk_A": 1.77, "repeat_in_coincidence_cells": 1, "found_by": "A search of 2,143 trials on interatomic potentials, ranked by the learned PET-MAD, varied the grains' slide, the boundary's number of atoms and its repeat, at the crystal's composition. r²SCAN relaxed the lowest candidates, and this is the lowest of those that ended soundly, or the simplest that ties with it."}, "in_the_perfect_crystal": [{"form": "interstitial", "r²SCAN": {"nearest_site_of_the_clean_cell_A": 1.76, "guest_to_neighbours_A": {"W": [1.95, 1.95, 1.96, 1.96]}, "guest_Voronoi_volume_A3": 10.2, "largest_move_of_the_host_A": 0.19, "guest_Bader_charge_e": -1.31}}, {"form": "in place of W", "r²SCAN": {"site_without_the_guest": {"neighbours": "14 W at a mean 2.92 Å", "Voronoi_volume_A3": 15.9}, "guest_off_that_site_A": 1.28, "guest_to_neighbours_A": {"W": [2.05, 2.21, 2.21, 2.21, 2.21]}, "guest_Voronoi_volume_A3": 13.7, "largest_move_of_the_host_A": 0.16, "guest_Bader_charge_e": -1.23, "above_the_lowest_eV": 0.28}}], "at_the_boundary": [{"form": "interstitial, 0.3 Å from the plane", "such_places_per_nm2": 6.46, "r²SCAN": {"nearest_site_of_the_clean_cell_A": 1.85, "guest_to_neighbours_A": {"W": [2.01, 2.02, 2.06, 2.07]}, "guest_Voronoi_volume_A3": 13.3, "largest_move_of_the_host_A": 0.2, "guest_Bader_charge_e": -1.27, "segregation_energy_eV": -3.62}}, {"form": "interstitial, 0.6 Å from the plane", "such_places_per_nm2": 6.46, "r²SCAN": {"nearest_site_of_the_clean_cell_A": 1.94, "guest_to_neighbours_A": {"W": [2.08, 2.1, 2.13, 2.16, 2.2]}, "guest_Voronoi_volume_A3": 12.5, "largest_move_of_the_host_A": 0.15, "guest_Bader_charge_e": -1.27, "segregation_energy_eV": -3.48}}, {"form": "interstitial, 1.2 Å from the plane", "such_places_per_nm2": 6.46, "r²SCAN": {"nearest_site_of_the_clean_cell_A": 1.25, "guest_to_neighbours_A": {"W": [2.03, 2.06, 2.08, 2.13]}, "guest_Voronoi_volume_A3": 13.6, "largest_move_of_the_host_A": 0.91, "guest_Bader_charge_e": -1.26, "segregation_energy_eV": -3.34}}, {"form": "interstitial, on the plane", "such_places_per_nm2": 6.46, "r²SCAN": {"nearest_site_of_the_clean_cell_A": 1.86, "guest_to_neighbours_A": {"W": [2.06, 2.09, 2.1, 2.2, 2.27]}, "guest_Voronoi_volume_A3": 12.5, "largest_move_of_the_host_A": 0.22, "guest_Bader_charge_e": -1.27, "segregation_energy_eV": -3.27}}, {"form": "interstitial, 1.6 Å from the plane", "such_places_per_nm2": 6.46, "r²SCAN": {"nearest_site_of_the_clean_cell_A": 1.4, "guest_to_neighbours_A": {"W": [2.08, 2.12, 2.13, 2.14, 2.17]}, "guest_Voronoi_volume_A3": 12.5, "largest_move_of_the_host_A": 1.16, "guest_Bader_charge_e": -1.27, "segregation_energy_eV": -3.24}}, {"form": "off its site, 0.5 Å from the plane, with one W site left empty 1.7 Å away", "such_places_per_nm2": 3.23, "r²SCAN": {"site_without_the_guest": {"neighbours": "11 W at a mean 2.82 Å", "Voronoi_volume_A3": 16.1}, "guest_off_that_site_A": 1.69, "guest_to_neighbours_A": {"W": [2.0, 2.0, 2.22, 2.23]}, "guest_Voronoi_volume_A3": 14.5, "largest_move_of_the_host_A": 0.21, "guest_Bader_charge_e": -1.25, "segregation_energy_eV": -2.66}}], "lowest_form": {"segregation_energy_eV": {"r²SCAN": -3.62, "PBEsol": -3.42, "RPBE": -3.33}, "agreement": "The methods agree on the sign. In r²SCAN, PBEsol and RPBE the boundary binds the guest. They span 0.29 eV, or 8% of the largest."}, "cohesion": {"method": "The cell is parted at the weakest cut that was found for the clean boundary (others may be as weak) by 13 Å of vacuum, with a dipole correction, and relaxed. The change in the work of separation is the guest's energy on the faces less that in its lowest form at the boundary (Rice and Wang's measure), so a positive one strengthens it and a negative one embrittles it. This is ideal brittle parting, with no plasticity, and it matters only as far as the guest gathers there. r²SCAN relaxed 4 of the potential's forms on the faces.", "lab_check": "This sort passed its lab check, of the sign of a guest's effect on cohesion in metals. Most of those measurements are loose, and the size of the change is unchecked.", "doubts": ["Some of these results are doubtful; see the notes after them."], "with_the_guest_in_its_lowest_form_on_or_just_under_either_face": {"form": "0.8 Å beyond the outermost plane of a face, with one W site left empty 2.8 Å away", "r²SCAN": {"site_without_the_guest": {"neighbours": "7 W at a mean 2.77 Å"}, "guest_off_that_site_A": 2.78, "guest_to_neighbours_A": {"W": [1.98, 1.99, 2.32]}, "largest_move_of_the_host_A": 0.16, "guest_Bader_charge_e": -1.16, "change_in_work_function_eV": -0.1, "segregation_energy_eV": -5.29}, "change_in_work_of_separation_eV_per_guest": {"r²SCAN": -1.67, "PBEsol": -1.69, "RPBE": -1.88}, "at_this_coverage": {"r²SCAN": {"J_m2": -0.43, "percent_of_the_clean_work": -7.8}}, "agreement": "The methods agree on the sign. In r²SCAN, PBEsol and RPBE it lowers the work of separation of the boundary. They span 0.21 eV, or 11% of the largest."}, "with_the_guest_left_where_that_cut_finds_it": {"form": "added, 0.7 Å beyond the outermost plane of a face", "r²SCAN": {"guest_to_neighbours_A": {"W": [1.9, 1.96]}, "largest_move_of_the_host_A": 0.38, "guest_Bader_charge_e": -1.1, "change_in_work_function_eV": -0.05, "segregation_energy_eV": -5.03}, "change_in_work_of_separation_eV_per_guest": {"r²SCAN": -1.41, "PBEsol": -1.46, "RPBE": -1.67}, "at_this_coverage": {"r²SCAN": {"J_m2": -0.36, "percent_of_the_clean_work": -6.6}}, "agreement": "The methods agree on the sign. In r²SCAN, PBEsol and RPBE it lowers the work of this parting, which isn't the easiest. They span 0.26 eV, or 16% of the largest."}, "notes_on_the_results": {"doubts": ["In r²SCAN, on the faces, the cell without the guest is magnetic, which may be an artefact."]}}, "structure": {"about": "The lowest form at the boundary, relaxed in r²SCAN, in Å, from the guest outwards. The boundary is normal to z.", "cell": [[4.482, 6.907, 0.0], [-4.482, 6.907, 0.0], [0.0, 0.0, 26.375]], "atoms": "O 0.00 0.00 0.00; W -1.18 -0.59 1.52; W 1.12 -0.75 -1.50; W -1.21 1.43 -0.85; W 1.10 1.52 0.88; W 1.10 -0.22 3.03; W -1.17 -0.42 -3.03; W 1.10 1.74 -2.58; W -1.17 1.95 2.52; W -1.17 -3.12 0.67; W 1.08 -3.29 -0.73; W 1.08 -2.73 2.06; W 3.32 -0.55 1.39; W 3.33 1.40 -0.77; W -3.40 -0.73 -1.35; W -3.39 1.50 0.82; W -1.16 -2.93 -2.13; W 1.08 3.58 -0.74; W -1.16 3.79 0.65; W -1.17 -2.38 3.59; W 3.35 -0.40 -2.99; W -3.43 -0.21 2.99; W 1.09 -2.58 -3.62; W -1.15 3.98 -2.14; W 1.09 -0.06 -4.59; W -1.17 0.15 4.56; W -1.16 2.11 -4.07; W 1.08 2.33 4.03; W 1.07 4.19 2.06; W 1.08 -2.03 5.08; W 3.32 0.15 4.55; W -1.16 -4.98 2.49; W -3.40 -0.06 -4.57; W -1.16 -2.24 -5.12; W 1.08 4.33 -3.61; W 1.08 -5.19 -2.51; W -1.16 4.53 3.57; W 1.07 -4.58 4.03; W 1.08 0.52 6.09; W -1.16 0.30 -6.12; W 1.08 2.48 -5.61; W -1.16 2.70 5.58; W -1.15 -4.80 -4.07; W -1.16 -1.66 6.61; W 3.33 0.30 -6.11; W 1.08 -1.89 -6.64; W -3.41 0.52 6.08; W -1.15 4.67 -5.12; W -1.16 -4.21 5.58; W 1.07 4.88 5.07; W 1.08 -4.43 -5.61; W 3.32 -1.66 6.60; W 1.08 0.65 -7.66; W -1.16 0.89 7.63; W -1.16 2.84 -7.15; W 1.08 3.07 7.13; W 1.08 -3.84 7.13; W 1.08 -1.30 8.11; W -1.16 -4.07 -7.15; W 3.32 0.89 7.62; W -1.16 -1.53 -8.16; W 1.08 5.02 -6.63; W -3.40 0.65 -7.66; W -3.40 -1.30 8.11; W 3.32 -1.53 -8.16; W 1.08 1.27 9.16; W 1.08 3.19 -8.68; W -1.16 1.02 -9.20; W -1.16 3.43 8.67; W -1.16 -3.47 8.67; W 1.08 -3.72 -8.68; W -1.16 -0.95 9.61; W 1.08 -1.20 -9.66; W 3.32 1.02 -9.20; W -3.40 1.27 9.16; W 3.32 -0.95 9.61; W -3.40 -1.19 -9.66; W 1.08 -3.11 10.26; W -1.16 -3.36 -10.25; W 1.08 1.39 -10.73; W -1.16 1.68 10.70; W -1.16 3.55 -10.25; W 1.08 3.79 10.26; W 1.08 -0.58 11.06; W -1.16 -0.86 -11.17; W 3.32 1.68 10.70; W -3.40 1.39 -10.73; W -3.40 -0.58 11.06; W 3.32 -0.86 -11.17; W 1.08 -3.04 -11.81; W -1.16 -2.80 11.89; W 1.08 3.87 -11.81; W -1.16 -0.21 12.45; W -1.16 1.82 -12.34; W 1.08 -0.49 -12.56; W -1.16 4.10 11.89; W 1.08 1.98 12.43; W 3.32 -0.21 12.45; W -3.40 -0.49 -12.56; W -1.16 -5.08 -12.34; W 1.08 -4.92 12.43"}, "run_times": ["relaxations with the learned potential PET-MAD, which propose the guest's sites, 4 runs (100 to 128 atoms): 50 to 222 s each on 16 vCPUs (AMD EPYC, Intel Xeon).", "r²SCAN relaxation, 24 runs (99 to 129 atoms): 142 to 1,263 s each on 8 vCPUs (AMD EPYC, AMD EPYC 9755, Intel Xeon, Intel Xeon 6975P-C).", "r²SCAN single point, with a search for lower electronic states, in the DFT code, 2 runs (100 to 128 atoms): 325 to 1,125 s each on 16 vCPUs (AMD EPYC, Intel Xeon Platinum 8488C).", "r²SCAN single point, with a search for lower electronic states, in the DFT code, 2 runs (128 to 129 atoms): 34 to 43 s each on one H200.", "PBEsol stresses of the perfect crystal, for its lattice, in the DFT code (1 atoms): 4 s on 16 vCPUs (AMD EPYC).", "PBEsol single point, with a search for lower electronic states, in the DFT code, 2 runs (128 to 129 atoms): 16 to 17 s each on one H200.", "RPBE stresses of the perfect crystal, for its lattice, in the DFT code (1 atoms): 5 s on 16 vCPUs (AMD EPYC).", "RPBE single point, with a search for lower electronic states, in the DFT code, 2 runs (128 to 129 atoms): 18 to 27 s each on one H200.", "r²SCAN single point, with a search for lower electronic states, in the DFT code, 10 runs (100 to 101 atoms): 39 to 146 s each on one H100.", "PBEsol single point, with a search for lower electronic states, in the DFT code, 5 runs (100 to 101 atoms): 23 to 37 s each on one H100.", "RPBE single point, with a search for lower electronic states, in the DFT code, 5 runs (100 to 101 atoms): 23 to 46 s each on one H100."]}